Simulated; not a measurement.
{"formula": "La4Rh2Zn5", "space_group": "P2/m", "property": "Bader charges", "method": {"name": "r²SCAN, with Bader's analysis of the density", "program": "our DFT code", "known_error": "In our tests on over 100 crystals, our DFT code's and VASP's mean charges of an element differed by 0.01 e in the median, and by about 0.3 e at most, in perchlorates, where our DFT code's match a calculation with all the electrons."}, "notes": ["Sites are numbered by element in the order of the structure's list, and are given only where an element's atoms differ by 0.05 e or more.", "A Bader charge is not an oxidation state: in a salt it's usually smaller, and in an alloy it also counts how the atoms share the space.", "Our own script averages the atoms' charges, and gives any maximum of the density on a bond between two like atoms of a non-metal or metalloid to those atoms.", "Electrons between the atoms, as in an electride, count as an atom's unless the density has a maximum there."], "structure": {"cell": {"a": 7.064, "b": 3.942, "c": 9.321, "beta": 94.37}, "sites": [["La", "2m", 0.2535, 0, 0.5542], ["La", "2m", 0.3275, 0, 0.1412], ["Rh", "2n", 0.4441, 0.5, 0.3431], ["Zn", "1b", 0, 0.5, 0], ["Zn", "2n", 0.0592, 0.5, 0.2967], ["Zn", "2n", 0.2821, 0.5, 0.8404]], "relaxed_in": "r²SCAN", "starting_structure": "a guess, made by putting other elements into a known structure and scaling its cell"}, "values": {"mean_charges_e": {"La": 1.3, "Rh": -1.28, "Zn": -0.53}, "charges_of_unlike_sites_e": {"La1": 1.33, "La2": 1.27, "Zn1": -0.46, "Zn2": -0.61, "Zn3": -0.48}, "mean_basin_volumes_Å3": {"La": 23.7, "Rh": 23.2, "Zn": 23.5}}, "ground_state": {"method": "r²SCAN", "program": "our DFT code", "energy_above_hull_meV_per_atom": 108, "magnetic_order": "none"}, "run_times": {"this_property": ["Our DFT code, r²SCAN single point with Bader charges (11 atoms, 336 k-points): 20 s on 16 vCPUs (AMD EPYC)."]}}